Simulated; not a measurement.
{"subject": "Diffusion of S along the coincidence interface of Ir(111) with Al-terminated α-Al2O3(0001)", "series": ["Solutes and the host's own atoms diffusing along the coincidence interface of Ir(111) with Al-terminated α-Al2O3(0001), in which the moving element changes", "Diffusion of S along interfaces of Ir (fcc), in which the liner or cap changes"], "method": "Plane-wave PAW r²SCAN, at a cutoff of 570 eV, with no spin–orbit coupling, zero-point energy, tunnelling or entropy. The periodic cell has 152 sites and one defect, 9.4 Å from its images. Its size is fixed, as are the atoms at its second interface, 13.1 Å away through the Ir and 9.5 Å on the other side. The perfect crystal's cell has 108 sites, and meshes that are about as dense. A learned potential proposed the defect's forms and the hops between them, some of several atoms at once, from 4.5 Å into the Ir, where heights are negative, to 1.0 Å beyond the interface. The guest wasn't tried on the sites of the Al2O3 or inside that, where it may lie lower. An optimiser of ours then relaxed on r²SCAN's forces the forms that might be lowest, and the forms and saddles of the lowest routes, aiming at 0.03 eV/Å, on 6 k-points and with a Gaussian smearing of 0.25 eV. Those runs had no spin. It passed by those of the host's hops that the potential, corrected by the case's DFT results, put about 0.3 eV or more under their route's top. Hops in which atoms pass from site to site in a ring round the cell were left out. Each relaxed hop was traced from end to end, in steps that move no atom by more than about 1 Å, so a short one may have no points but its ends and its top. No frequencies were calculated. Each energy is a single point on 36 k-points, with a search for lower electronic states, extrapolated from a smearing of 0.15 eV. There the program solves a few k-points and interpolates to the rest, and the search's trials take a coarser mesh. The other methods are such single points on r²SCAN's deciding structures, on 36 k-points, scaled to their own volume of Ir: PBEsol (510 eV, lengths × 0.9959) and RPBE (510 eV, lengths × 1.011). Lengths, charges and moments are r²SCAN's. A route is a chain of hops that carries S on without end, at least partly along the named direction, and its migration barrier is its highest point over that defect's lowest form. A guest and its vacancy or extra atom travel together, within about half the cell's width, so routes on which they part are left out. Each activation energy counts from the lowest state in its own cell, so where the interface binds the mover it can have a higher one than the crystal and still carry more. An activation energy adds the cost of forming that defect from the lowest state of S in the same cell, with the host's atoms taken from or given to the perfect crystal.", "known_errors": "In random cases without a gap, a second search, twice as hard and on another potential, changed the easiest direction's value by 0.03 eV on average (2% of the mean value), and by over 0.1 eV in 4 of 32, and the other direction's by 0.02 eV on average (1% of the mean value), and by over 0.1 eV in 3 of 32. In tests, mostly of metals' grain boundaries, a new search in a cell of about twice the area changed the easiest direction's value by 0.15 eV on average (8% of the mean value), and by over 0.1 eV in 7 of 12, and the other direction's by 0.13 eV on average (6% of the mean value), and by over 0.1 eV in 3 of 11. One ordered boundary or interface at 0 K isn't a real one, which is more disordered and has many routes.", "lab_check": "This sort missed its lab check, of activation energies along wires' interfaces. Differences between liners or caps were off by 0.39 eV, or 128% of their measured size. Real liners and caps are often amorphous, and ours are crystals.", "clean_interface": {"method": "r²SCAN", "surface_cells_of_wire_and_partner": [3, 1], "angle_between_their_shortest_lattice_vectors_deg": 30.0, "wire_strain_percent": 0, "partner_principal_strains_percent": [-1.1, -1.1], "wire_thickness_A": 13.1, "partner_thickness_A": 9.6, "wire_atoms_in_a_full_layer": 12, "wire_atoms_added_at_the_interface": 0, "wires_outer_layers": [{"atoms": 12, "spacing_from_the_partners_first_layer_A": 2.04}], "pairs_across_the_interface": {"Ir-Al": {"shortest_A": 2.61, "within_3.14_A": {"pairs_per_nm2": 15.6, "mean_A": 2.61}}, "Ir-O": {"shortest_A": 2.55}}, "work_of_separation_J_m2": 1.23, "work_of_parting_one_layer_within_the_wire_J_m2": 4.98, "found_by": "learned potentials' searches over translations and the number of the wire's atoms, with the lowest forms relaxed in r²SCAN. The orientation and termination were chosen, and the interface was kept sharp.", "works_between_the_materials": "They're of this form in a slab with the oxide's far face bare, since a second interface raises them."}, "in_the_perfect_crystal": [{"defect": "S on a site", "searched": {"PET-MAD": {"starts": 5, "forms": 2}, "r²SCAN": {"forms": 2}}, "forms": [{"form": "A", "S": {"neighbours_A": {"Ir": [2.34, 2.34, 2.35, 2.35]}, "next_atom_beyond_those_A": 2.83, "Voronoi_volume_A3": 14.2, "from_the_nearest_Ir_site_A": 0.62, "Bader_charge_e": -0.19}, "over_the_lowest_form_eV": {"r²SCAN": 0.0}}, {"form": "B", "S": {"neighbours_A": {"Ir": [2.3, 2.31, 2.31]}, "next_atom_beyond_those_A": 2.79, "Voronoi_volume_A3": 14.3, "from_the_nearest_Ir_site_A": 0.58, "Bader_charge_e": -0.17}, "over_the_lowest_form_eV": {"r²SCAN": 0.07}}], "lowest_form_over_the_lowest_state_of_S_here_eV": {"r²SCAN": 0.0, "PBEsol": 0.0, "RPBE": 0.0}}, {"defect": "S in place of Ir, with one Ir vacancy", "searched": {"PET-MAD": {"starts": 20, "forms": 9, "paths": 128}, "r²SCAN": {"forms": 2, "paths": 5, "further_tops_looked_at": 1}}, "forms": [{"form": "A", "S": {"neighbours_A": {"Ir": [2.35, 2.35, 2.35, 2.35]}, "next_atom_beyond_those_A": 2.92, "Voronoi_volume_A3": 16.8, "from_the_nearest_Ir_site_A": 0.96, "Bader_charge_e": -0.24}, "emptiest_Ir_site_before_it_was_emptied": {"neighbours_A": {"Ir": [2.72, 2.72, 2.72, 2.72, 2.72, 2.72, 2.72, 2.72, 2.72, 2.72, 2.72, 2.72]}, "next_atom_beyond_those_A": 3.84, "Voronoi_volume_A3": 14.2}, "nearest_atom_to_that_site_now_A": 1.76, "S_to_that_A": 1.76, "over_the_lowest_form_eV": {"r²SCAN": 0.0}}, {"form": "B", "S": {"neighbours_A": {"Ir": [2.27, 2.27, 2.5, 2.5]}, "next_atom_beyond_those_A": 2.82, "Voronoi_volume_A3": 15.8, "from_the_nearest_Ir_site_A": 0.6, "Bader_charge_e": -0.19}, "emptiest_Ir_site_before_it_was_emptied": {"neighbours_A": {"Ir": [2.72, 2.72, 2.72, 2.72, 2.72, 2.72, 2.72, 2.72, 2.72, 2.72, 2.72, 2.72]}, "next_atom_beyond_those_A": 3.84, "Voronoi_volume_A3": 14.2}, "nearest_atom_to_that_site_now_A": 2.52, "S_to_that_A": 2.52, "over_the_lowest_form_eV": {"r²SCAN": 0.45}}], "lowest_form_over_the_lowest_state_of_S_here_eV": {"r²SCAN": 0.74, "PBEsol": 1.05, "RPBE": 0.8}, "main_hops": [{"hop": 1, "between_forms": ["B", "A"], "atoms_that_move_A": [["Ir", 2.68]], "Ir_at_the_top": {"neighbours_A": {"S": [2.28], "Ir": [2.53, 2.57, 2.59, 2.8, 2.84, 2.86]}, "next_atom_beyond_those_A": 3.28, "Voronoi_volume_A3": 17.6, "Bader_charge_e": 0.11}, "top_over_its_two_ends_eV": {"r²SCAN": [1.52, 1.97]}, "top_over_the_lowest_form_eV": {"r²SCAN": 1.97}}], "lowest_route_in_any_direction": {"hops_in_a_repeat": 7, "repeat_A": 2.72, "highest_hop": 1, "migration_barrier_eV": {"r²SCAN": 1.97, "PBEsol": 1.97, "RPBE": 1.83}}}, {"defect": "S as an interstitial, or on a site beside an interstitial Ir atom", "not_calculated": "The learned potential put this defect's forms, and any routes that it found, over 1 eV above another's."}], "at_the_interface": [{"defect": "S on a site", "searched": {"PET-MAD": {"starts": 20, "forms": 7}, "r²SCAN": {"forms": 2}}, "forms": [{"form": "A", "S": {"height_A": -1.1, "neighbours_A": {"Ir": [2.24, 2.34, 2.45, 2.48]}, "next_atom_beyond_those_A": 2.73, "Voronoi_volume_A3": 14.7, "from_the_nearest_Ir_site_A": 0.55, "Bader_charge_e": -0.26}, "over_the_lowest_form_eV": {"r²SCAN": 0.0}}], "lowest_form_over_the_lowest_state_of_S_here_eV": {"r²SCAN": 0.0, "PBEsol": 0.0, "RPBE": 0.0}}, {"defect": "S in place of Ir, with one Ir vacancy", "searched": {"PET-MAD": {"starts": 82, "forms": 54, "paths": 321}, "r²SCAN": {"forms": 9, "paths": 7, "further_tops_looked_at": 7}}, "forms": [{"form": "A", "S": {"height_A": -1.05, "neighbours_A": {"Ir": [2.26, 2.33, 2.35]}, "next_atom_beyond_those_A": 2.8, "Voronoi_volume_A3": 17.2, "from_the_nearest_Ir_site_A": 0.91, "Bader_charge_e": -0.28}, "emptiest_Ir_site_before_it_was_emptied": {"height_A": -1.02, "neighbours_A": {"O": [2.55], "Al": [2.61], "Ir": [2.66, 2.66, 2.67, 2.67, 2.7, 2.7, 2.72, 2.83, 2.83]}, "next_atom_beyond_those_A": 3.66, "Voronoi_volume_A3": 14.5}, "nearest_atom_to_that_site_now_A": 1.75, "S_to_that_A": 1.75, "over_the_lowest_form_eV": {"r²SCAN": 0.0}}, {"form": "B", "S": {"height_A": -1.04, "neighbours_A": {"Ir": [2.26, 2.34, 2.35]}, "next_atom_beyond_those_A": 2.81, "Voronoi_volume_A3": 17.3, "from_the_nearest_Ir_site_A": 0.92, "Bader_charge_e": -0.3}, "emptiest_Ir_site_before_it_was_emptied": {"height_A": -1.02, "neighbours_A": {"O": [2.55], "Al": [2.61], "Ir": [2.66, 2.66, 2.67, 2.67, 2.7, 2.7, 2.72, 2.83, 2.83]}, "next_atom_beyond_those_A": 3.66, "Voronoi_volume_A3": 14.5}, "nearest_atom_to_that_site_now_A": 1.75, "S_to_that_A": 1.75, "over_the_lowest_form_eV": {"r²SCAN": 0.01}}, {"form": "C", "S": {"height_A": -1.4, "neighbours_A": {"Ir": [2.26, 2.37, 2.39, 2.61, 2.7]}, "next_atom_beyond_those_A": 3.02, "Voronoi_volume_A3": 16.3, "from_the_nearest_Ir_site_A": 0.61, "Bader_charge_e": -0.31}, "emptiest_Ir_site_before_it_was_emptied": {"height_A": -3.23, "neighbours_A": {"Ir": [2.69, 2.69, 2.69, 2.7, 2.7, 2.7, 2.72, 2.72, 2.72, 2.72, 2.72, 2.72]}, "next_atom_beyond_those_A": 3.82, "Voronoi_volume_A3": 14.0}, "nearest_atom_to_that_site_now_A": 2.14, "S_to_that_A": 2.14, "over_the_lowest_form_eV": {"r²SCAN": 0.24}}, {"form": "D", "S": {"height_A": -1.1, "neighbours_A": {"Ir": [2.28, 2.3], "Al": [2.34]}, "next_atom_beyond_those_A": 2.61, "Voronoi_volume_A3": 16.8, "from_the_nearest_Ir_site_A": 0.85, "Bader_charge_e": -0.56}, "emptiest_Ir_site_before_it_was_emptied": {"height_A": -1.02, "neighbours_A": {"O": [2.55], "Al": [2.61], "Ir": [2.66, 2.66, 2.67, 2.67, 2.7, 2.7, 2.72, 2.83, 2.83]}, "next_atom_beyond_those_A": 3.66, "Voronoi_volume_A3": 14.5}, "nearest_atom_to_that_site_now_A": 1.98, "S_to_that_A": 1.98, "over_the_lowest_form_eV": {"r²SCAN": 0.56}}], "lowest_form_over_the_lowest_state_of_S_here_eV": {"r²SCAN": 0.13, "PBEsol": 0.3, "RPBE": 0.14}, "main_hops": [{"hop": 1, "between_forms": ["one that isn't listed", "C"], "atoms_that_move_A": [["Ir", 2.67]], "Ir_at_the_top": {"height_A": -2.66, "neighbours_A": {"S": [2.22], "Ir": [2.5, 2.51, 2.63, 2.69, 2.78]}, "next_atom_beyond_those_A": 3.11, "Voronoi_volume_A3": 17.4, "Bader_charge_e": 0.15}, "top": "A saddle that converged only to 0.20 eV/Å.", "top_over_the_lowest_form_eV": {"r²SCAN": 1.91}}, {"hop": 2, "between_forms": ["D", "A"], "atoms_that_move_A": [["Ir", 2.59], ["S", 1.46]], "S_at_the_top": {"height_A": -1.07, "neighbours_A": {"Ir": [2.22, 2.28, 2.31, 2.36, 2.51]}, "next_atom_beyond_those_A": 2.77, "Voronoi_volume_A3": 13.1, "Bader_charge_e": -0.27}, "top_over_its_two_ends_eV": {"r²SCAN": [1.41, 1.97]}, "top_over_the_lowest_form_eV": {"r²SCAN": 1.97}}, {"hop": 3, "between_forms": ["A", "C"], "atoms_that_move_A": [["Ir", 2.57]], "Ir_at_the_top": {"height_A": -2.04, "neighbours_A": {"S": [2.25], "Ir": [2.5, 2.55, 2.69, 2.74, 2.75]}, "next_atom_beyond_those_A": 3.01, "Voronoi_volume_A3": 17.8, "Bader_charge_e": 0.11}, "top_over_its_two_ends_eV": {"r²SCAN": [2.01, 1.77]}, "top_over_the_lowest_form_eV": {"r²SCAN": 2.01}}], "lowest_route_along_[-101]": {"hops_in_a_repeat": 9, "repeat_A": {"[-101]": 4.08, "[1-21]": 2.35}, "highest_hop": 3, "migration_barrier_eV": {"r²SCAN": 2.01, "PBEsol": 2.14, "RPBE": 1.85}}, "lowest_route_along_[1-21]": {"hops_in_a_repeat": 9, "repeat_A": {"[-101]": 4.08, "[1-21]": 2.35}, "highest_hop": 3, "migration_barrier_eV": {"r²SCAN": 2.01, "PBEsol": 2.14, "RPBE": 1.85}}}, {"defect": "S as an interstitial, or on a site beside an interstitial Ir atom", "searched": {"PET-MAD": {"starts": 111, "forms": 37, "paths": 535}, "r²SCAN": {"forms": 6, "paths": 8, "further_tops_looked_at": 9}}, "forms": [{"form": "A", "S": {"height_A": 0.07, "neighbours_A": {"Ir": [2.16, 2.16, 2.16], "O": [2.36, 2.36, 2.36]}, "next_atom_beyond_those_A": 2.88, "Voronoi_volume_A3": 11.7, "from_the_nearest_Ir_site_A": 1.88, "Bader_charge_e": 0.04}, "over_the_lowest_form_eV": {"r²SCAN": 0.0}}, {"form": "B", "S": {"height_A": 0.02, "neighbours_A": {"Ir": [2.15, 2.15, 2.16]}, "next_atom_beyond_those_A": 2.44, "Voronoi_volume_A3": 11.9, "from_the_nearest_Ir_site_A": 1.86, "Bader_charge_e": -0.06}, "over_the_lowest_form_eV": {"r²SCAN": 0.1}}, {"form": "C", "S": {"height_A": -0.05, "neighbours_A": {"Ir": [2.08, 2.17, 2.18], "O": [2.28, 2.52, 2.59], "Al": [2.3]}, "next_atom_beyond_those_A": 2.99, "Voronoi_volume_A3": 11.6, "from_the_nearest_Ir_site_A": 1.57, "Bader_charge_e": -0.22}, "over_the_lowest_form_eV": {"r²SCAN": 0.82}}], "lowest_form_over_the_lowest_state_of_S_here_eV": {"r²SCAN": 1.34, "PBEsol": 1.36, "RPBE": 1.15}, "main_hops": [{"hop": 1, "between_forms": ["C", "A"], "atoms_that_move_A": [["S", 1.43]], "S_at_the_top": {"height_A": 0.07, "neighbours_A": {"Ir": [2.08, 2.13, 2.45], "O": [2.21, 2.32], "Al": [2.4]}, "next_atom_beyond_those_A": 2.77, "Voronoi_volume_A3": 11.5, "Bader_charge_e": -0.11}, "top_over_its_two_ends_eV": {"r²SCAN": [0.29, 1.12]}, "top_over_the_lowest_form_eV": {"r²SCAN": 1.12}}, {"hop": 2, "between_forms": ["B", "C"], "atoms_that_move_A": [["S", 1.48]], "S_at_the_top": {"height_A": 0.04, "neighbours_A": {"Ir": [2.08, 2.12, 2.43], "O": [2.27, 2.41], "Al": [2.41]}, "next_atom_beyond_those_A": 2.75, "Voronoi_volume_A3": 11.6, "Bader_charge_e": -0.17}, "top_over_its_two_ends_eV": {"r²SCAN": [1.08, 0.36]}, "top_over_the_lowest_form_eV": {"r²SCAN": 1.18}}], "lowest_route_along_[-101]": {"hops_in_a_repeat": 4, "repeat_A": {"[-101]": 4.08, "[1-21]": 2.35}, "highest_hop": 2, "migration_barrier_eV": {"r²SCAN": 1.18, "PBEsol": 1.26, "RPBE": 1.13}}, "lowest_route_along_[1-21]": {"hops_in_a_repeat": 4, "repeat_A": {"[-101]": 4.08, "[1-21]": 2.35}, "highest_hop": 2, "migration_barrier_eV": {"r²SCAN": 1.18, "PBEsol": 1.26, "RPBE": 1.13}}}], "result": {"in the perfect crystal": {"carried_in_r²SCAN_by": "S in place of Ir, with one Ir vacancy", "activation_energy_eV": {"r²SCAN": 2.72, "PBEsol": 3.02, "RPBE": 2.62}}, "along [-101]": {"carried_in_r²SCAN_by": "S in place of Ir, with one Ir vacancy", "activation_energy_eV": {"r²SCAN": 2.14, "PBEsol": 2.44, "RPBE": 1.99}}, "along [1-21]": {"carried_in_r²SCAN_by": "S in place of Ir, with one Ir vacancy", "activation_energy_eV": {"r²SCAN": 2.14, "PBEsol": 2.44, "RPBE": 1.99}}, "segregation_energy_eV_negative_if_bound": {"r²SCAN": -1.46, "PBEsol": -1.49, "RPBE": -1.4}, "easiest_top_over_the_lowest_state_in_the_perfect_crystal_eV": {"r²SCAN": 0.68, "PBEsol": 0.94, "RPBE": 0.59}, "easiest_direction_less_the_perfect_crystal_eV": {"r²SCAN": -0.57, "PBEsol": -0.58, "RPBE": -0.63}, "agreement": "The methods agree on the sign. In r²SCAN, PBEsol and RPBE the activation energy is lower along the interface. They span 0.06 eV, or 10% of the largest.", "with_the_segregation_energy_counted": {"about": "That difference plus the segregation energy is the change in the activation energy of the flux of S, while it's dilute and in equilibrium with the perfect crystal. A strongly bound one soon fills its sites, and then gains less.", "easiest_direction_less_the_perfect_crystal_eV": {"r²SCAN": -2.04, "PBEsol": -2.07, "RPBE": -2.03}, "agreement": "The methods agree on the sign. In r²SCAN, PBEsol and RPBE that flux has a lower activation energy along the interface. They span 0.04 eV, or 2% of the largest."}, "log10_rates": {"about": "The common logarithm of (kT/h) exp(−E/kT), per second, with that activation energy as E. The prefactor is assumed, and entropies and correlation are left out, so it may be off by a few powers of ten.", "at_100_C": {"easiest direction": {"r²SCAN": -16.0, "PBEsol": -20.1, "RPBE": -14.0, "spread": 6.1}, "perfect crystal": {"r²SCAN": -23.8, "PBEsol": -27.9, "RPBE": -22.5, "spread": 5.4}}, "at_400_C": {"easiest direction": {"r²SCAN": -2.9, "PBEsol": -5.1, "RPBE": -1.8, "spread": 3.3}, "perfect crystal": {"r²SCAN": -7.2, "PBEsol": -9.5, "RPBE": -6.5, "spread": 3.0}}}}, "structures": {"of": "S in place of Ir, with one Ir vacancy, at the interface, relaxed in r²SCAN", "cell_A": [[8.1561, 4.7089, 0.0], [-8.1561, 4.7089, 0.0], [0.0, 0.0, 22.6307]], "interface_at_z_A": 11.32, "symbols": "O O O Al O O O Al O O O Al O O O Al Ir Ir Ir Ir Ir Ir Ir Ir Ir Ir Ir Ir Al O O O Al Al O O O Al Al O O O Al Al Al O O O Al Al O O O Al Al O O O Al Al Al O O O Al Al O O O Al Al O O O Al Al Al O O O Al Al O O O Al Al O O O Al Al Ir Ir Ir Ir Ir Ir Ir Ir Ir Ir Ir Ir Ir Ir Ir Ir Ir Ir Ir Ir Ir Ir Ir Ir Ir Ir Ir Ir Ir Ir Ir Ir Ir Ir Ir Ir Ir Ir Ir Ir Ir Ir Ir Ir Ir Ir Ir Ir Ir Ir Ir Ir Ir Ir Ir Ir Ir Ir S", "lowest_form_A": [[1.31, 0.86, 19.34], [2.68, 3.06, 19.34], [0.09, 3.15, 19.34], [-1.36, 2.36, 19.86], [-2.77, 3.21, 19.34], [-1.4, 5.41, 19.34], [-3.99, 5.5, 19.34], [-5.44, 4.71, 19.86], [5.38, 3.21, 19.34], [6.76, 5.41, 19.34], [4.17, 5.5, 19.34], [2.72, 4.71, 19.86], [1.31, 5.57, 19.34], [2.68, 7.77, 19.34], [0.09, 7.86, 19.34], [-1.36, 7.06, 19.86], [0.06, 3.17, 21.89], [2.72, 3.08, 21.89], [1.31, 0.82, 21.89], [-4.02, 5.52, 21.89], [-1.36, 5.43, 21.89], [-2.77, 3.17, 21.89], [4.14, 5.52, 21.89], [6.8, 5.43, 21.89], [5.38, 3.17, 21.89], [0.06, 7.88, 21.89], [2.72, 7.78, 21.89], [1.31, 5.53, 21.89], [-0.01, 0.09, 12.28], [1.42, 3.87, 12.79], [0.04, 1.68, 12.9], [2.63, 1.59, 12.92], [-1.36, 2.36, 13.75], [1.35, 2.35, 14.02], [-1.39, 0.9, 14.99], [-0.1, 3.1, 15.0], [-2.64, 3.1, 14.97], [-0.01, 0.01, 15.84], [-1.36, 2.36, 16.33], [-0.0, 1.46, 17.19], [2.81, 1.64, 17.19], [1.26, 3.98, 17.18], [1.36, 2.36, 18.17], [0.0, 0.0, 18.43], [-4.08, 2.38, 12.34], [-2.68, 6.22, 12.77], [-4.06, 4.04, 12.81], [-1.48, 3.92, 12.83], [-5.46, 4.73, 13.75], [-2.74, 4.72, 14.0], [-5.45, 3.25, 14.97], [-4.16, 5.43, 15.0], [-6.7, 5.44, 15.02], [-4.08, 2.36, 15.84], [-5.44, 4.72, 16.34], [-4.08, 3.82, 17.18], [-1.28, 3.99, 17.18], [-2.82, 6.34, 17.18], [-2.72, 4.71, 18.17], [-4.08, 2.36, 18.43], [4.01, 2.33, 12.25], [5.5, 6.22, 12.8], [4.1, 4.0, 12.77], [6.71, 3.94, 12.79], [2.72, 4.71, 13.72], [5.43, 4.72, 13.98], [2.7, 3.27, 14.99], [3.98, 5.44, 14.96], [1.44, 5.46, 14.96], [4.07, 2.36, 15.83], [2.71, 4.71, 16.32], [4.08, 3.82, 17.18], [6.88, 3.98, 17.18], [5.33, 6.33, 17.18], [5.44, 4.71, 18.17], [4.08, 2.36, 18.43], [-0.03, 4.71, 12.35], [1.39, 8.6, 12.82], [0.03, 6.38, 12.8], [2.62, 6.28, 12.82], [-1.38, 7.09, 13.71], [1.35, 7.09, 13.99], [-1.37, 5.62, 14.96], [-0.11, 7.8, 14.97], [-2.64, 7.8, 14.95], [-0.01, 4.72, 15.84], [-1.36, 7.07, 16.31], [0.0, 6.17, 17.17], [2.81, 6.34, 17.17], [1.26, 8.68, 17.19], [1.36, 7.06, 18.17], [-0.0, 4.71, 18.43], [1.36, 2.35, 1.49], [0.0, -0.0, 1.48], [-1.35, 2.35, 1.44], [-1.35, 3.92, 3.66], [-2.71, 1.57, 3.67], [0.01, 1.57, 3.67], [0.02, 3.13, 5.92], [-1.34, 0.78, 5.92], [1.37, 0.78, 5.91], [1.38, 2.28, 8.15], [0.02, -0.02, 8.12], [-1.32, 2.34, 8.12], [1.39, 3.89, 10.37], [-2.71, 4.71, 1.49], [-4.07, 2.35, 1.48], [-5.43, 4.71, 1.45], [-5.42, 6.28, 3.67], [-6.79, 3.93, 3.66], [-4.06, 3.92, 3.68], [-4.06, 5.49, 5.92], [-5.42, 3.12, 5.9], [-2.71, 3.13, 5.91], [-2.71, 4.7, 8.12], [-4.06, 2.35, 8.15], [-5.41, 4.68, 8.08], [-1.38, 3.89, 10.29], [-2.63, 6.22, 10.33], [-4.04, 3.95, 10.29], [5.44, 4.71, 1.49], [4.08, 2.35, 1.48], [2.72, 4.71, 1.45], [2.73, 6.28, 3.68], [1.37, 3.92, 3.67], [4.08, 3.92, 3.67], [4.1, 5.48, 5.93], [2.74, 3.13, 5.92], [5.46, 3.14, 5.9], [5.48, 4.7, 8.12], [4.12, 2.35, 8.12], [2.76, 4.68, 8.14], [6.74, 3.89, 10.3], [5.5, 6.26, 10.31], [4.1, 4.01, 10.32], [1.37, 7.06, 1.48], [0.01, 4.71, 1.48], [-1.35, 7.06, 1.44], [-1.36, 8.62, 3.68], [-2.71, 6.28, 3.66], [0.01, 6.28, 3.68], [0.02, 7.83, 5.9], [-1.34, 5.48, 5.92], [1.38, 5.47, 5.93], [1.38, 7.05, 8.09], [0.02, 4.68, 8.16], [-1.33, 7.04, 8.12], [2.68, 6.27, 10.32], [1.38, 8.69, 10.31], [0.05, 6.35, 10.34], [1.75, 1.59, 10.27]], "top_of_the_easiest_route_A": [[1.31, 0.86, 19.34], [2.68, 3.06, 19.34], [0.09, 3.15, 19.34], [-1.36, 2.36, 19.86], [-2.77, 3.21, 19.34], [-1.4, 5.41, 19.34], [-3.99, 5.5, 19.34], [-5.44, 4.71, 19.86], [5.38, 3.21, 19.34], [6.76, 5.41, 19.34], [4.17, 5.5, 19.34], [2.72, 4.71, 19.86], [1.31, 5.57, 19.34], [2.68, 7.77, 19.34], [0.09, 7.86, 19.34], [-1.36, 7.06, 19.86], [0.06, 3.17, 21.89], [2.72, 3.08, 21.89], [1.31, 0.82, 21.89], [-4.02, 5.52, 21.89], [-1.36, 5.43, 21.89], [-2.77, 3.17, 21.89], [4.14, 5.52, 21.89], [6.8, 5.43, 21.89], [5.38, 3.17, 21.89], [0.06, 7.88, 21.89], [2.72, 7.78, 21.89], [1.31, 5.53, 21.89], [0.03, 0.12, 12.25], [1.43, 3.89, 12.8], [0.05, 1.7, 12.89], [2.63, 1.61, 12.99], [-1.34, 2.38, 13.75], [1.35, 2.37, 14.04], [-1.38, 0.92, 15.0], [-0.09, 3.12, 15.01], [-2.62, 3.11, 15.0], [-0.01, 0.02, 15.85], [-1.36, 2.37, 16.33], [-0.0, 1.47, 17.2], [2.81, 1.65, 17.2], [1.26, 3.99, 17.19], [1.36, 2.36, 18.17], [0.0, 0.0, 18.43], [-4.07, 2.43, 12.34], [-2.67, 6.25, 12.78], [-4.05, 4.07, 12.88], [-1.47, 3.94, 12.84], [-5.46, 4.75, 13.78], [-2.73, 4.74, 14.02], [-5.45, 3.27, 15.0], [-4.15, 5.45, 15.03], [-6.7, 5.46, 15.05], [-4.08, 2.37, 15.84], [-5.44, 4.73, 16.35], [-4.08, 3.82, 17.2], [-1.27, 4.0, 17.19], [-2.81, 6.35, 17.18], [-2.72, 4.72, 18.17], [-4.08, 2.36, 18.43], [4.02, 2.37, 12.38], [5.5, 6.25, 12.81], [4.11, 4.06, 12.76], [6.73, 3.97, 12.78], [2.72, 4.75, 13.73], [5.45, 4.75, 13.98], [2.71, 3.3, 15.0], [3.99, 5.46, 14.96], [1.45, 5.48, 14.97], [4.08, 2.38, 15.84], [2.72, 4.72, 16.32], [4.09, 3.83, 17.18], [6.88, 3.99, 17.18], [5.34, 6.34, 17.19], [5.44, 4.72, 18.17], [4.08, 2.36, 18.43], [-0.02, 4.73, 12.36], [1.4, 8.63, 12.84], [0.04, 6.4, 12.81], [2.64, 6.32, 12.84], [-1.36, 7.12, 13.71], [1.35, 7.11, 13.99], [-1.37, 5.64, 14.97], [-0.11, 7.82, 14.98], [-2.64, 7.83, 14.94], [-0.0, 4.74, 15.85], [-1.36, 7.08, 16.32], [0.0, 6.18, 17.18], [2.81, 6.35, 17.18], [1.26, 8.69, 17.2], [1.36, 7.07, 18.17], [0.0, 4.71, 18.43], [1.36, 2.35, 1.48], [0.0, -0.01, 1.47], [-1.35, 2.35, 1.43], [-1.34, 3.91, 3.66], [-2.7, 1.56, 3.66], [0.01, 1.56, 3.66], [0.03, 3.1, 5.91], [-1.34, 0.77, 5.9], [1.36, 0.77, 5.88], [1.24, 1.8, 9.27], [-0.02, -0.06, 8.06], [-1.22, 2.3, 8.13], [1.4, 4.07, 10.32], [-2.71, 4.7, 1.49], [-4.07, 2.35, 1.48], [-5.43, 4.7, 1.44], [-5.43, 6.27, 3.66], [-6.79, 3.92, 3.65], [-4.07, 3.92, 3.67], [-4.08, 5.47, 5.9], [-5.43, 3.09, 5.87], [-2.7, 3.11, 5.9], [-2.7, 4.65, 8.07], [-4.06, 2.33, 8.11], [-5.47, 4.65, 7.99], [-1.33, 3.85, 10.27], [-2.49, 6.22, 10.33], [-4.08, 4.04, 10.25], [5.44, 4.7, 1.49], [4.08, 2.35, 1.47], [2.72, 4.7, 1.43], [2.74, 6.26, 3.66], [1.38, 3.91, 3.66], [4.08, 3.91, 3.67], [4.1, 5.46, 5.92], [2.71, 3.11, 5.92], [5.45, 3.11, 5.92], [5.47, 4.67, 8.12], [3.98, 2.31, 8.16], [2.73, 4.66, 8.1], [6.74, 3.92, 10.31], [5.5, 6.29, 10.28], [4.09, 4.07, 10.33], [1.37, 7.06, 1.49], [0.01, 4.7, 1.47], [-1.35, 7.05, 1.44], [-1.35, 8.62, 3.66], [-2.71, 6.27, 3.66], [0.01, 6.26, 3.66], [0.01, 7.8, 5.88], [-1.36, 5.46, 5.9], [1.37, 5.44, 5.91], [1.36, 7.0, 8.06], [0.03, 4.62, 8.14], [-1.34, 7.01, 8.1], [2.73, 6.36, 10.3], [1.35, 8.65, 10.2], [0.08, 6.41, 10.32], [3.22, 1.48, 10.29]]}, "run_times": ["search for forms and paths on the learned potential PET-MAD, 33 runs (107 to 153 atoms): 2 to 1,494 s each on 8 vCPUs (AMD EPYC, Intel Xeon).", "search for forms and paths on the learned potential PET-MAD, 2 runs (151 to 153 atoms): 2,808 to 10,250 s each on 16 vCPUs (AMD EPYC, Intel Xeon).", "force constants on the learned potential PET-MAD, from which DFT's optimiser starts, 15 runs (151 to 153 atoms): 42 to 224 s each on 8 vCPUs (AMD EPYC, Intel Xeon).", "r²SCAN relaxations of forms, paths and saddles in the DFT code, 24 runs (151 to 153 atoms): 12 to 247 s each on one H100.", "r²SCAN single point, with a search for lower electronic states, in the DFT code, 15 runs (108 to 153 atoms): 40 to 68 s each on one H100.", "PBEsol stresses of the perfect crystal, for its lattice, in the DFT code (1 atoms): 5 s on 16 vCPUs (AMD EPYC).", "PBEsol single point, with a search for lower electronic states, in the DFT code, 10 runs (107 to 153 atoms): 23 to 47 s each on one H100.", "RPBE stresses of the perfect crystal, for its lattice, in the DFT code (1 atoms): 5 s on 16 vCPUs (AMD EPYC).", "RPBE single point, with a search for lower electronic states, in the DFT code, 10 runs (107 to 153 atoms): 25 to 42 s each on one H100.", "r²SCAN single point, with a search for lower electronic states, in the DFT code, 2 runs (108 to 152 atoms): 49 to 50 s each on one H200.", "PBEsol single point, with a search for lower electronic states, in the DFT code, 2 runs (108 to 152 atoms): 22 to 23 s each on one H200.", "RPBE single point, with a search for lower electronic states, in the DFT code, 2 runs (108 to 152 atoms): 22 to 24 s each on one H200.", "r²SCAN relaxations of forms, paths and saddles in the DFT code, 10 runs (107 to 108 atoms): 375 to 4,251 s each on 8 vCPUs (AMD EPYC, Intel Xeon).", "r²SCAN single point, with a search for lower electronic states, in the DFT code, 3 runs (107 atoms): 384 to 700 s each on 16 vCPUs (AMD EPYC, AMD EPYC 9755)."]}